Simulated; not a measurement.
{"material": "R-3m SnSb₂Te₄(0001) on C2/c BiVO₄(010)", "family": "junctions of semiconductors and insulators", "design": {"substrate": "BiVO4", "film": "SnSb2Te4", "fit": 1}, "method": "One abrupt interface between two stoichiometric slabs in vacuum, at 0 K, with the film strained to the substrate. Indices are on the axes of each space group's standard setting. Each crystal was relaxed beforehand in r²SCAN+rVV10 in VASP. The learned potential PET-MAD ranked its faces and endings, and with D3 chose the arrangement, and but for magnetic metals and some other magnets set the film's thinning and inner displacements and each slab's far face, which DFT holds as they are. r²SCAN+rVV10 in our DFT code (PAW, 480 eV, dipole correction) relaxed up to 6 Å on each side of the interface, and the same atoms of each slab alone, for up to three pairs of endings. The values are those of the pair with the highest work of separation less the cost of its two cuts, which is the potential's less what the bare slabs gain in DFT. Band edges are those of the unstrained bulk crystals in HSE06, plus any spin–orbit shift, lined up by the atoms' potentials in each slab's middle, and followed to the interface along any field there. The spin–orbit shifts of BiVO₄ and SnSb₂Te₄ are HSE06's own, on that build. They're how far the whole zone's edges move, against the mean potential, when the coupling is turned on.", "check_against_measurements": {"summary": "The valence offsets were compared with published measurements on 103 pairs, whatever face was measured, and the conduction offsets on 40, many of them derived from measured gaps. They were 0.91 and 0.93 eV off (root mean square). Half of the valence offsets were within 0.38 eV, but 19 missed by over 1 eV, and the worst by 3.9 eV. Sorted afterwards, those with a face that is said to be made neutral by a partly filled plane, or with a warning of a field, did no better than predicting no change, and those with a gap of over 6 eV were about 1.2 eV off. The work and the dipole are unchecked. About a fifth of the library was added after this comparison: most of its magnets, ordered alloys and semimetals, every crystal of over 24 atoms, and those with Pr, Nd or a noble gas.", "properties": {"valence offset": {"bar": "missed, with a mean error in a change of 0.92 eV, against a bar of 0.35 and 1.76 for predicting no change", "least_change_taken_as_resolved": "0.95 eV"}, "conduction offset": {"bar": "missed, with a mean error in a change of 0.70 eV, against a bar of 0.35 and 1.42 for predicting no change", "least_change_taken_as_resolved": "0.95 eV"}}}, "known_limit": "Our DFT code often warns that a k-mesh, which is shifted off Γ, lacks the crystal's symmetry. For 107 bulk crystals with that warning, the HSE06 gaps were within 0.1 eV of VASP's. Its effect on the slabs is untested.", "warnings": ["Nothing tests how far the two crystals would react in time, or whether this interface could be grown. Other faces, endings or oxygen contents can give very different values."], "caution": "Some of these results are doubtful; see the notes after them.", "substrate": {"formula": "BiVO4", "space_group": "C2/c", "lattice_lengths_A": [7.231, 11.564, 5.11], "face": "(010)", "cells_in_the_ending": 1, "outer_planes_before_relaxing": "O₂, BiV at 0.9 Å, O₂ at 1.8 Å, O₂ at 2.9 Å", "on_the_relaxed_bare_face": "each element's outermost atom lies at a depth of 0.0 Å for O, 1.0 Å for V and 1.0 Å for Bi", "hse06_gap_eV": 3.01, "r2scan_rvv10_gap_without_spin_orbit_coupling_eV": 2.34, "spin_orbit_coupling_included": true, "bare_ionisation_energy_eV": 7.89, "bare_electron_affinity_eV": 4.88}, "film": {"formula": "SnSb2Te4", "space_group": "R-3m", "lattice_lengths_A": [4.333, 4.333, 42.31], "face": "(0001)", "cells_in_the_ending": 1, "outer_planes_before_relaxing": "Te, Sb at 1.7 Å", "on_the_relaxed_bare_face": "each element's outermost atom lies at a depth of 0.0 Å for Te, 1.7 Å for Sb and 5.6 Å for Sn", "note": "The lattice lengths are the unstrained crystal's, and the bare levels the strained film's.", "hse06_gap_eV": 0.19, "r2scan_rvv10_gap_without_spin_orbit_coupling_eV": 0.43, "spin_orbit_coupling_included": true, "bare_ionisation_energy_eV": 4.67, "bare_electron_affinity_eV": 4.48}, "fit": "5 cells of SnSb₂Te₄(0001) on 3 of BiVO₄(010), with [10-10] along [102], in 78.5 Å² and 214 atoms; the film is strained by +0.1% and −3.6% in the plane and +2.2% along its normal", "values": {"valence_offset_eV": 2.63, "conduction_offset_eV": -0.19, "work_of_separation_J_per_m2": 0.32, "shortest_distance_across_A": 3.11, "interface_dipole_eV": -0.59, "alignment": "straddling (type I), with the lower conduction edge in SnSb₂Te₄ and the higher valence edge in SnSb₂Te₄"}, "standard_errors": {"valence_offset_eV": 0.02, "conduction_offset_eV": 0.02, "interface_dipole_eV": 0.02, "shortest_distance_across_A": 0.01}, "definitions": {"valence_offset_eV": "The film's valence edge less the substrate's.", "conduction_offset_eV": "The film's conduction edge less the substrate's.", "work_of_separation_J_per_m2": "The energy to part the interface into two relaxed slabs, with the film still strained.", "shortest_distance_across_A": "The shortest distance between an atom of the substrate and one of the film.", "interface_dipole_eV": "How far joining raises the film's levels against the substrate's, from where a common vacuum level puts them.", "standard_errors": "Rough allowances for tied endings, a field in a slab, charge in r²SCAN's bands or a semimetal's gap on the k-mesh. They aren't statistical, and leave out the method's own error."}, "search": ["the learned potential PET-MAD, with D3's dispersion, relaxed 32 placings of 2 pairs of endings, and has a work of separation of 0.36 J/m² for this one", "BiVO₄ ends, before relaxing and in one cell of its face, in O₂, BiV at 0.9 Å, O₂ at 1.8 Å, O₂ at 2.9 Å", "SnSb₂Te₄ ends, before relaxing and in one cell of its face, in Te, Sb at 1.7 Å"], "other_endings": ["in the same DFT with BiVO₄ ending in another arrangement of the same planes, which ranks 0.01 J/m² behind: valence offset +2.66 eV, conduction offset −0.15 eV, dipole −0.56 eV and work of separation 0.33 J/m², with a bare ionisation energy of 7.90 eV for BiVO₄ and Te–O nearest across (its joined cell's furthest atom, of O, moved 0.22 Å)", "another pair of endings ties with the first, in this ranking or in the potential's alone, so its values could have come first"], "bonding": "shortest distance across 3.11 Å (Te–O, the film's atom first); contacts within 1.17 times their covalent radii and 0.7 Å of both atoms' shortest: none", "structure": {"cell_A": [[5.112, 5.118, 0.0], [-10.219, 5.118, 0.0], [0.0, 0.0, 64.0]], "symbols": "O O Bi V O O O O V Bi O O O O Bi V O O O O V Bi O O O O Bi V O O O O V Bi O O O O Bi V O O O O V Bi O O O O Bi V O O O O V Bi O O O O Bi V O O O O V Bi O O O O Bi V O O O O V Bi O O O O Bi V O O O O V Bi O O O O Bi V O O O O V Bi O O O O Bi V O O O O V Bi O O O O Bi V O O O O V Bi O O O O Bi V O O O O V Bi O O Te Sb Te Sn Te Sb Te Te Sb Te Sn Te Sb Te Te Sb Te Sn Te Sb Te Te Sb Te Sn Te Sb Te Te Sb Te Sn Te Sb Te Te Sb Te Sn Te Sb Te Te Sb Te Sn Te Sb Te Te Sb Te Sn Te Sb Te Te Sb Te Sn Te Sb Te Te Sb Te Sn Te Sb Te", "substrate_atoms": 144, "positions_from_the_learned_potential_A": [[-3.09, 6.26, 6.85], [-4.59, 9.1, 6.85], [-1.27, 7.68, 7.82], [-3.83, 5.12, 7.79], [-5.14, 5.95, 8.69], [-7.61, 4.29, 8.67], [-2.52, 6.92, 9.63], [-5.13, 8.44, 9.63], [-3.83, 7.68, 10.53], [-6.38, 5.12, 10.53], [-4.52, 6.44, 11.47], [-3.15, 8.91, 11.47], [-5.67, 3.83, 12.58], [-1.99, 6.41, 12.58], [-3.83, 5.12, 13.49], [-1.28, 7.68, 13.5], [-2.55, 8.4, 14.41], [0.0, 6.95, 14.41], [-5.11, 4.39, 15.45], [-2.55, 5.84, 15.45], [-6.39, 5.12, 16.37], [-3.83, 7.68, 16.37], [-7.1, 3.85, 17.29], [-0.56, 6.39, 17.29], [-3.12, 6.39, 18.36], [-4.54, 8.96, 18.36], [-1.28, 7.68, 19.28], [-3.83, 5.12, 19.28], [-5.11, 5.84, 20.2], [-7.66, 4.39, 20.2], [-2.55, 6.95, 21.24], [-5.11, 8.4, 21.24], [-3.83, 7.68, 22.15], [-6.39, 5.12, 22.16], [-4.54, 6.41, 23.07], [-3.12, 8.95, 23.07], [-5.7, 3.8, 24.19], [-1.95, 6.44, 24.2], [-3.81, 5.12, 25.08], [-1.27, 7.69, 25.13], [-2.58, 8.43, 26.03], [0.04, 6.92, 26.03], [-5.09, 4.29, 26.95], [-2.59, 5.93, 27.02], [-6.37, 5.14, 27.84], [-3.85, 7.67, 27.82], [-7.11, 4.03, 28.83], [-0.43, 6.35, 28.79], [-8.2, 6.26, 6.85], [0.52, 3.98, 6.85], [-6.38, 7.68, 7.82], [-8.94, 5.12, 7.79], [-0.04, 0.83, 8.69], [2.61, 4.29, 8.67], [-7.63, 6.92, 9.63], [-0.02, 3.32, 9.63], [1.28, 2.56, 10.53], [3.84, 5.12, 10.53], [0.59, 1.33, 11.47], [1.96, 3.79, 11.47], [-5.67, 8.95, 12.58], [-7.1, 6.41, 12.58], [-8.94, 5.12, 13.49], [-6.39, 7.68, 13.5], [2.56, 3.28, 14.41], [-5.11, 6.95, 14.41], [-5.11, 9.51, 15.45], [-7.66, 5.84, 15.45], [3.83, 5.12, 16.37], [1.28, 2.56, 16.37], [3.12, 3.85, 17.29], [-5.67, 6.39, 17.29], [-8.23, 6.39, 18.36], [0.57, 3.85, 18.36], [-6.39, 7.68, 19.28], [-8.94, 5.12, 19.28], [0.0, 0.72, 20.2], [2.56, 4.39, 20.2], [-7.66, 6.95, 21.24], [0.0, 3.28, 21.24], [1.28, 2.56, 22.15], [3.83, 5.12, 22.16], [0.57, 1.29, 23.07], [1.99, 3.83, 23.07], [-5.71, 8.91, 24.2], [-7.08, 6.44, 24.2], [-8.95, 5.12, 25.08], [-6.39, 7.67, 25.14], [2.52, 3.32, 26.03], [-5.07, 6.92, 26.03], [-5.09, 9.42, 27.0], [-7.69, 5.95, 26.95], [3.79, 5.12, 27.86], [1.26, 2.57, 27.8], [3.01, 3.99, 28.81], [-5.6, 6.3, 28.78], [2.02, 6.26, 6.85], [-4.59, 3.98, 6.85], [-1.27, 2.56, 7.82], [1.28, 5.12, 7.79], [-0.03, 5.95, 8.69], [-2.5, 4.29, 8.67], [-2.53, 1.8, 9.63], [-5.13, 3.32, 9.63], [-3.83, 2.56, 10.53], [-1.27, 5.12, 10.53], [0.6, 6.44, 11.47], [-3.15, 3.79, 11.47], [-0.56, 3.83, 12.58], [-1.99, 1.29, 12.58], [1.28, 5.12, 13.49], [-1.28, 2.56, 13.5], [-2.55, 3.28, 14.41], [0.0, 1.84, 14.41], [0.0, 4.39, 15.45], [2.56, 5.84, 15.45], [-1.28, 5.12, 16.37], [-3.83, 2.56, 16.37], [-1.99, 3.85, 17.29], [-0.56, 1.27, 17.29], [1.99, 6.39, 18.36], [-4.54, 3.85, 18.36], [-1.28, 2.56, 19.28], [1.28, 5.12, 19.28], [0.0, 5.84, 20.2], [-2.55, 4.39, 20.2], [-2.55, 1.84, 21.24], [-5.11, 3.28, 21.24], [-3.83, 2.56, 22.15], [-1.28, 5.12, 22.16], [0.57, 6.41, 23.07], [-3.12, 3.83, 23.07], [-0.59, 3.79, 24.17], [-1.97, 1.32, 24.18], [1.28, 5.12, 25.06], [-1.28, 2.56, 25.11], [-2.56, 3.33, 26.01], [0.02, 1.8, 26.02], [0.05, 4.3, 26.99], [2.5, 5.94, 26.95], [-1.23, 5.16, 27.89], [-3.86, 2.54, 27.8], [-1.9, 4.07, 28.92], [-0.62, 1.15, 28.83], [-1.24, 1.5, 57.15], [-5.64, 9.38, 55.46], [-9.03, 5.99, 53.44], [-1.16, 1.59, 51.53], [-5.58, 9.45, 49.61], [-8.98, 6.05, 47.6], [-1.13, 1.62, 45.9], [-5.61, 9.4, 42.74], [-9.01, 6.0, 41.05], [-1.17, 1.58, 39.03], [-5.58, 9.44, 37.11], [-8.97, 6.07, 35.24], [-1.06, 1.66, 33.16], [0.66, 3.39, 31.48], [-4.3, 4.57, 57.15], [-3.6, 2.21, 55.46], [-1.87, 3.95, 53.44], [-4.22, 4.66, 51.53], [-3.53, 2.28, 49.61], [-1.83, 4.0, 47.6], [-4.2, 4.7, 45.9], [-3.57, 2.24, 42.74], [-1.85, 3.96, 41.05], [-4.23, 4.65, 39.03], [-3.54, 2.27, 37.11], [-1.81, 4.0, 35.22], [-4.15, 4.77, 33.21], [-2.49, 6.5, 31.48], [-0.21, 5.6, 57.15], [0.49, 3.24, 55.46], [2.22, 4.97, 53.44], [-0.14, 5.68, 51.53], [0.56, 3.31, 49.61], [2.26, 5.02, 47.6], [-0.11, 5.72, 45.9], [0.52, 3.26, 42.74], [2.24, 4.98, 41.05], [-0.14, 5.67, 39.03], [0.55, 3.3, 37.11], [2.26, 5.06, 35.21], [-0.06, 5.78, 33.15], [-3.45, 2.38, 31.51], [-7.37, 7.64, 57.15], [-6.66, 5.28, 55.46], [-4.94, 7.02, 53.44], [-7.29, 7.73, 51.53], [-6.6, 5.36, 49.61], [-4.89, 7.07, 47.6], [-7.26, 7.77, 45.9], [-6.63, 5.31, 42.74], [-4.92, 7.03, 41.05], [-7.3, 7.72, 39.03], [-6.61, 5.34, 37.11], [-4.88, 7.07, 35.26], [-7.21, 7.81, 33.2], [-5.46, 9.48, 31.52], [-3.28, 8.67, 57.15], [-2.58, 6.31, 55.46], [-0.85, 8.04, 53.44], [-3.2, 8.76, 51.53], [-2.51, 6.38, 49.61], [-5.92, 2.97, 47.6], [-3.17, 8.79, 45.9], [-2.55, 6.33, 42.74], [-0.83, 8.05, 41.05], [-3.21, 8.74, 39.03], [-2.52, 6.37, 37.11], [-5.88, 2.97, 35.24], [-3.14, 8.83, 33.21], [-6.57, 5.44, 31.58]], "relaxed_positions_A": [[-3.09, 6.26, 6.85], [-4.59, 9.1, 6.85], [-1.27, 7.68, 7.82], [-3.83, 5.12, 7.79], [-5.14, 5.95, 8.69], [-7.61, 4.29, 8.67], [-2.52, 6.92, 9.63], [-5.13, 8.44, 9.63], [-3.83, 7.68, 10.53], [-6.38, 5.12, 10.53], [-4.52, 6.44, 11.47], [-3.15, 8.91, 11.47], [-5.67, 3.83, 12.58], [-1.99, 6.41, 12.58], [-3.83, 5.12, 13.49], [-1.28, 7.68, 13.5], [-2.55, 8.4, 14.41], [0.0, 6.95, 14.41], [-5.11, 4.39, 15.45], [-2.55, 5.84, 15.45], [-6.39, 5.12, 16.37], [-3.83, 7.68, 16.37], [-7.1, 3.85, 17.29], [-0.56, 6.39, 17.29], [-3.12, 6.39, 18.36], [-4.54, 8.96, 18.36], [-1.28, 7.68, 19.28], [-3.83, 5.12, 19.28], [-5.11, 5.84, 20.2], [-7.66, 4.39, 20.2], [-2.55, 6.95, 21.24], [-5.11, 8.4, 21.24], [-3.83, 7.68, 22.15], [-6.39, 5.12, 22.16], [-4.54, 6.41, 23.07], [-3.12, 8.95, 23.07], [-5.69, 3.8, 24.18], [-1.95, 6.45, 24.2], [-3.82, 5.12, 25.11], [-1.27, 7.69, 25.13], [-2.58, 8.44, 26.03], [0.03, 6.91, 26.03], [-5.08, 4.28, 26.93], [-2.61, 5.94, 27.01], [-6.37, 5.13, 27.82], [-3.86, 7.66, 27.85], [-7.08, 4.02, 28.81], [-0.45, 6.33, 28.78], [-8.2, 6.26, 6.85], [0.52, 3.98, 6.85], [-6.38, 7.68, 7.82], [-8.94, 5.12, 7.79], [-0.04, 0.83, 8.69], [2.61, 4.29, 8.67], [-7.63, 6.92, 9.63], [-0.02, 3.32, 9.63], [1.28, 2.56, 10.53], [3.84, 5.12, 10.53], [0.59, 1.33, 11.47], [1.96, 3.79, 11.47], [-5.67, 8.95, 12.58], [-7.1, 6.41, 12.58], [-8.94, 5.12, 13.49], [-6.39, 7.68, 13.5], [2.56, 3.28, 14.41], [-5.11, 6.95, 14.41], [-5.11, 9.51, 15.45], [-7.66, 5.84, 15.45], [3.83, 5.12, 16.37], [1.28, 2.56, 16.37], [3.12, 3.85, 17.29], [-5.67, 6.39, 17.29], [-8.23, 6.39, 18.36], [0.57, 3.85, 18.36], [-6.39, 7.68, 19.28], [-8.94, 5.12, 19.28], [0.0, 0.72, 20.2], [2.56, 4.39, 20.2], [-7.66, 6.95, 21.24], [0.0, 3.28, 21.24], [1.28, 2.56, 22.15], [3.83, 5.12, 22.16], [0.57, 1.29, 23.07], [1.99, 3.83, 23.07], [-5.71, 8.91, 24.19], [-7.07, 6.45, 24.2], [-8.95, 5.12, 25.13], [-6.39, 7.68, 25.14], [2.52, 3.33, 26.03], [-5.07, 6.92, 26.04], [-5.09, 9.41, 26.97], [-7.71, 5.95, 26.96], [3.79, 5.11, 27.85], [1.26, 2.58, 27.85], [3.03, 3.96, 28.78], [-5.58, 6.29, 28.75], [2.02, 6.26, 6.85], [-4.59, 3.98, 6.85], [-1.27, 2.56, 7.82], [1.28, 5.12, 7.79], [-0.03, 5.95, 8.69], [-2.5, 4.29, 8.67], [-2.53, 1.8, 9.63], [-5.13, 3.32, 9.63], [-3.83, 2.56, 10.53], [-1.27, 5.12, 10.53], [0.6, 6.44, 11.47], [-3.15, 3.79, 11.47], [-0.56, 3.83, 12.58], [-1.99, 1.29, 12.58], [1.28, 5.12, 13.49], [-1.28, 2.56, 13.5], [-2.55, 3.28, 14.41], [0.0, 1.84, 14.41], [0.0, 4.39, 15.45], [2.56, 5.84, 15.45], [-1.28, 5.12, 16.37], [-3.83, 2.56, 16.37], [-1.99, 3.85, 17.29], [-0.56, 1.27, 17.29], [1.99, 6.39, 18.36], [-4.54, 3.85, 18.36], [-1.28, 2.56, 19.28], [1.28, 5.12, 19.28], [0.0, 5.84, 20.2], [-2.55, 4.39, 20.2], [-2.55, 1.84, 21.24], [-5.11, 3.28, 21.24], [-3.83, 2.56, 22.15], [-1.28, 5.12, 22.16], [0.57, 6.41, 23.07], [-3.12, 3.83, 23.07], [-0.58, 3.79, 24.17], [-1.97, 1.32, 24.18], [1.28, 5.12, 25.1], [-1.28, 2.56, 25.11], [-2.56, 3.33, 26.01], [0.01, 1.8, 26.03], [0.05, 4.29, 26.98], [2.48, 5.95, 26.96], [-1.24, 5.15, 27.88], [-3.86, 2.54, 27.85], [-1.92, 4.05, 28.88], [-0.6, 1.13, 28.81], [-1.25, 1.49, 57.16], [-5.66, 9.36, 55.46], [-9.04, 5.98, 53.44], [-1.17, 1.58, 51.54], [-5.59, 9.43, 49.61], [-8.99, 6.03, 47.6], [-1.15, 1.61, 45.9], [-5.63, 9.39, 42.74], [-9.02, 5.99, 41.05], [-1.18, 1.56, 39.04], [-5.6, 9.42, 37.12], [-8.99, 6.06, 35.21], [-1.07, 1.66, 33.16], [0.66, 3.37, 31.47], [-4.32, 4.56, 57.16], [-3.61, 2.2, 55.46], [-1.89, 3.93, 53.44], [-4.24, 4.65, 51.54], [-3.55, 2.27, 49.61], [-1.84, 3.98, 47.6], [-4.21, 4.68, 45.9], [-3.58, 2.22, 42.74], [-1.87, 3.94, 41.05], [-4.25, 4.63, 39.04], [-3.56, 2.26, 37.12], [-1.81, 4.0, 35.19], [-4.17, 4.77, 33.2], [-2.5, 6.5, 31.48], [-0.23, 5.58, 57.16], [0.47, 3.22, 55.46], [2.2, 4.96, 53.44], [-0.15, 5.67, 51.54], [0.54, 3.29, 49.61], [2.25, 5.01, 47.6], [-0.12, 5.7, 45.9], [0.51, 3.24, 42.74], [2.22, 4.97, 41.05], [-0.16, 5.66, 39.04], [0.53, 3.28, 37.12], [2.25, 5.05, 35.19], [-0.07, 5.78, 33.15], [-3.46, 2.37, 31.49], [-7.38, 7.63, 57.16], [-6.68, 5.27, 55.46], [-4.95, 7.0, 53.44], [-7.3, 7.72, 51.54], [-6.61, 5.34, 49.61], [-4.91, 7.05, 47.6], [-7.28, 7.75, 45.9], [-6.65, 5.29, 42.74], [-4.93, 7.01, 41.05], [-7.31, 7.71, 39.04], [-6.62, 5.33, 37.12], [-4.89, 7.05, 35.22], [-7.21, 7.8, 33.2], [-5.45, 9.48, 31.52], [-3.29, 8.65, 57.16], [-2.59, 6.29, 55.46], [-0.86, 8.03, 53.44], [-3.21, 8.74, 51.54], [-2.52, 6.36, 49.61], [-5.93, 2.96, 47.6], [-3.19, 8.77, 45.9], [-2.56, 6.32, 42.74], [-0.84, 8.04, 41.05], [-3.22, 8.73, 39.04], [-2.53, 6.35, 37.12], [-5.89, 2.95, 35.21], [-3.15, 8.83, 33.21], [-6.56, 5.44, 31.58]], "largest_force_eV_per_A": 0.008}, "notes_on_the_results": {"warnings": ["Spin–orbit coupling may close or invert SnSb₂Te₄'s gap, so its edges may be out by a few tenths of an eV.", "The comparison with measurements had no search of the whole zone, and took every spin–orbit shift from r²SCAN, so it doesn't test how the edges of BiVO₄ and SnSb₂Te₄ are found here."]}, "run_times": ["structure search with the learned potential PET-MAD and D3 (214 atoms): 655 s on 16 vCPUs (AMD EPYC).", "r²SCAN+rVV10 potentials and edges of a bulk crystal in our DFT code, 2 runs (7 to 12 atoms): 6 to 7 s each on 16 vCPUs (AMD EPYC).", "HSE06 band edges of a bulk crystal in our DFT code, 2 runs (7 to 12 atoms): 11 to 14 s each on 16 vCPUs (AMD EPYC).", "r²SCAN+rVV10 relaxation of a slab in our DFT code, 5 runs (70 to 214 atoms): 87 to 955 s each on 16 vCPUs (AMD EPYC).", "r²SCAN+rVV10 single point of a slab in our DFT code, 5 runs (70 to 214 atoms): 60 to 559 s each on 16 vCPUs (AMD EPYC).", "HSE06 band edges of BiVO₄, at listed points and over the zone, in our DFT code (12 atoms): 19 s on 16 vCPUs (AMD EPYC).", "HSE06 band edges of BiVO₄ over the zone, without and with spin–orbit coupling, each started from r²SCAN, in our DFT code (12 atoms): 292 s on 16 vCPUs (Intel Xeon).", "HSE06 band edges of SnSb₂Te₄, at listed points and over the zone, in our DFT code (7 atoms): 21 s on 16 vCPUs (AMD EPYC).", "HSE06 band edges of SnSb₂Te₄ over the zone, without and with spin–orbit coupling, each started from r²SCAN, in our DFT code (7 atoms): 97 s on 16 vCPUs (Intel Xeon)."]}